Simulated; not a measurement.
{"property": "local vibrational modes of a defect", "host": "monoclinic HfO₂", "formula": "HfO2", "defect": "Zr on a site of Hf paired with an interstitial N", "symbol": "Zr_Hf–N_i", "charge": "+1", "space_group_of_the_host": "P2_1/c", "series": ["Local modes of an interstitial N paired with another defect, in monoclinic HfO₂", "Local modes of Zr_Hf–N_i in monoclinic HfO₂, by charge", "Local modes of Zr_Hf–N_i(+1) across hosts"], "method": "Every value is calculated by DFT, and not measured, in the plane-wave PAW program VASP 6.6.1, and is in the meta-GGA r²SCAN unless it's under another method's name. The cell has 96 sites, on the lattice of r²SCAN in our DFT code, with one mean-value k-point, a cutoff of 500 eV and the PAW files Hf_sv_GW, N_GW_new, O_GW_new and Zr_sv_GW. Its charge has a uniform background, and its forces no correction for that. Each run began with a rough one in PBEsol, from neutral atoms, whose mismatch in charge can set off a BRMIX warning there. The form and spin that it starts from were the lowest at this charge in HSE06, in a search of many sites, shapes and spins in our DFT code, on an earlier build, in which this charge is stable for some Fermi levels. That leaves out states whose carrier spreads into the host's bands. Such a search misses a lower form in about 4% of cases. r²SCAN relaxed that start, and moved the light atom (N#1) by ±0.02 Å along three axes. The other force constants began as the perfect supercell's in r²SCAN, with guessed springs for new bonds. Those that a local mode needs were then calculated, by further moves along it, until at least 95% of it lay along calculated moves. That analysis is by our own code. To compare methods, the screened hybrid HSE06 and the GGAs PBEsol and RPBE were each set to relax the defect in that cell, and to move it there along the highest of those modes, up to three (only the highest of a degenerate set), allowing for a small change in their shape. All keep that one lattice. Each method's own would change its values. There is no dispersion term, spin–orbit coupling, temperature or zero-point expansion of the lattice.", "lab_check": "For modes of heavier atoms, r²SCAN passed a check against 45 measured lines in semiconductors, with none in an oxide. It found no mode for one. Its harmonic values of the rest were 2.0% off on average and 9% at worst, and its changes between defects in one host were 8% off, with the right sign in 269 of the 270 that were over 3%. HSE06 was about 2% off, and PBEsol and RPBE 3 to 4% too low. Over both H and heavier atoms, 45 isotope shifts were 4.6% off. Most of the measured lines were read in abstracts, reviews and tables, and no mode in a gap of the host's bands was among them.", "known_error": "In 95 defects in oxides, nitrides and other crystals with wide gaps, a cell of about twice this size changed local modes by 0.5% on average and 2.6% at most, but for one that relaxed otherwise. A 2×2×2 k-mesh changed those of about 120 defects by 0.2% on average and 3% at most. Harder PAW files at 950 eV changed 115 defects' modes by 0.5% on average and 7% at most. Moving every atom changed three defects' by at most 0.2%. A mode near a band's edge can count as local in one cell and not in another, and one can be missed if it's weakly localised, above all in a gap, or if it lies mostly on a displaced neighbour. Under 1,000 cm⁻¹ HSE06's values, which come from its forces, are now and then rough. ", "definitions": "A local mode here lies outside the perfect crystal's phonon bands (over 1% above their top, or in a gap and 2.5% clear of them), and has at least 30% of its kinetic energy on the light atoms and their neighbours. The defect's other atoms may have modes of their own, which are given apart, and only where they were calculated and lie over 2% above the bands. The point group is that of the atoms within about 3 Å of the defect, to 0.05 Å. Modes that it makes degenerate are given as one, at their mean, since the cell's shape and its k-points can split them, and can lower the point group too. Wavenumbers are harmonic unless they're called anharmonic, and are for each element's commonest isotope. Whether a mode shows in infrared absorption or Raman scattering isn't calculated. A light atom's force constants and own wavenumbers are with every other atom held, along its three principal axes, and aren't lines of a spectrum. Its quartiles are those of the wavenumbers among which its kinetic energy along that axis is shared once all atoms move. Inside the host's bands these are rough, since they rest mostly on the perfect crystal's force constants, and are no sharp lines. A small v is a vacancy.", "structure_in_r²SCAN": {"shape": "One Zr lies on a 7-fold site of Hf, with 7 O at 2.12 to 2.23 Å and 1 N at 2.16 Å. One N lies between the sites, with 2 O at 1.46 to 1.51 Å, 1 Zr at 2.16 Å and 1 Hf at 2.46 Å. Those two atoms are 2.16 Å apart.", "point_group": "C1", "atoms_Å": {"N#1": "0.000 0.000 0.000", "O#2": "-0.238 -1.366 0.446", "O#3": "0.204 0.837 1.243", "Zr#4": "-1.808 0.042 1.171", "Hf#5": "1.608 0.369 -1.830"}, "largest_force_left_eV/Å": 0.008}, "electrons_in_r²SCAN": {"net_spin_μB": 0, "least_gap_within_one_spin_at_the_k_point_eV": 4.11, "energies_of_other_net_spins_above_it_unrelaxed_eV": {"2 μB": 3.84}}, "top_of_the_host's_phonon_bands_in_r²SCAN": "820 cm⁻¹, from the force constants of a perfect cell of 144 sites. Those lack the long-range field of the longest longitudinal optical waves, which may lie higher, or in a gap. Without that field a gap among the optical bands can also close, and a mode in it then isn't listed.", "local_modes": [{"r²SCAN_wavenumber_cm⁻¹": 878, "degeneracy": 1, "lies": "7% above the host's phonon bands", "shares_of_its_kinetic_energy": {"N#1": 0.5, "O#2": 0.33, "O#3": 0.12}, "moves_for_a_longest_of_1": {"N#1": "0.08 0.54 -0.84", "O#2": "0.18 -0.64 0.35", "O#3": "0.10 0.00 0.44"}, "changes_of_bonds_with_those_moves": {"N#1–O#2": 1.46, "N#1–O#3": 0.75, "N#1–Zr#4": 0.54, "N#1–Hf#5": -0.76}, "isotopes_in_r²SCAN": [{"change": "¹⁵N in place of ¹⁴N at N#1", "wavenumber_cm⁻¹": 864, "shift_cm⁻¹": -14.5}, {"change": "¹⁸O in place of ¹⁶O at O#2", "wavenumber_cm⁻¹": 863, "shift_cm⁻¹": -15.0}], "by_method_cm⁻¹": {"r²SCAN": 878, "HSE06": 950, "PBEsol": 872, "RPBE": 847}, "methods'_range_as_%_of_their_mean": 11.6}], "light_atoms_in_r²SCAN": [{"atom": "N#1", "neighbours_Å": {"O#2": 1.457, "O#3": 1.512, "Zr#4": 2.155, "Hf#5": 2.464}, "principal_axes": [{"axis": "-0.31 -0.37 0.88", "force_constant_eV/Å²": 26.0, "own_wavenumber_cm⁻¹": 711, "quartiles_cm⁻¹": [430, 750, 880]}, {"axis": "-0.66 0.75 0.09", "force_constant_eV/Å²": 17.4, "own_wavenumber_cm⁻¹": 582, "quartiles_cm⁻¹": [470, 610, 660]}, {"axis": "0.69 0.55 0.47", "force_constant_eV/Å²": 13.5, "own_wavenumber_cm⁻¹": 511, "quartiles_cm⁻¹": [390, 480, 620]}]}], "bonds_by_method_Å": {"mean from N#1 to O#2 and O#3": {"r²SCAN": 1.485, "HSE06": 1.452, "PBEsol": 1.476, "RPBE": 1.493}}, "host_crystal": {"primitive_cell_Å": ["5.1136 0.0000 -0.0068", "0.0000 5.1816 0.0000", "-0.8647 0.0000 5.2237"], "supercell_matrices": {"96 sites": [[0, 0, -2], [2, 0, 1], [-1, -2, 0]]}}, "run_times": ["r²SCAN relaxation, force constants and local modes, in VASP, in the small cell (97 atoms): 2,247 s on 16 vCPUs (AMD EPYC).", "HSE06 relaxation and displacements, in VASP, in the small cell (97 atoms): 7,079 s on 32 vCPUs (AMD EPYC).", "PBEsol relaxation and displacements, in VASP, in the small cell (97 atoms): 496 s on 16 vCPUs (AMD EPYC).", "RPBE relaxation and displacements, in VASP, in the small cell (97 atoms): 746 s on 16 vCPUs (AMD EPYC).", "r²SCAN single point at another spin, in VASP, in the small cell (97 atoms): 248 s on 32 vCPUs (Intel Xeon)."]}